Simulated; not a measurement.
{"series": "Wet etching by HO₂⁻, as an oxidant, with 6 further water molecules: M(OH)₂ with two M′H₃ groups, one of which leaves", "what_changes": "the elements M and M′", "about": "These values are gathered from the members' own records, and the series may have further members that aren't given here. A pair of members is compared in the methods that have both. The methods disagree on it if two put it in opposite orders, each by more than any stated margin, and it's otherwise too close to tell if one is within that margin. Signs are counted likewise. A percentage is null where the mean size is within the margin. Agreement between methods doesn't show that they're right.", "quantities": [{"quantity": "the free-energy barrier at 25 °C, in kJ/mol, as the largest rise from the separate reactants, their complex or an intermediate", "methods_and_checks": ["Each cluster is a free molecule, whose name gives the bond that breaks after a dash, or as atoms 1 and 2 of its SMILES, and one step's rate isn't a film's etch rate. The functionals' values are def2-TZVPD single points by PySCF 2.15.1, in SMD water unless another continuum is named, on B3LYP-D4's structures, which a learned potential proposed, and with B3LYP-D4's vibrations. Any CCSD(T) is Psi4 1.11's DLPNO, with MP2's correction to the basis limit and ωB97M-V's solvation. The separate reactants are the cluster alone, and the etchant with its waters, each at 1 mol/L but for water, which is pure. Every method's barrier is along the path whose top is the lowest found by ωB97M-V, though it may start from a minimum beside that path, and every method's highest free energy is on that same path, which needn't be the lowest by the other methods. These calculations missed their check against measurements. ωB97M-V's barriers are 13 kJ/mol (17%) off on average for molecules in water, and order 49 of 53 clearly different pairs rightly, but its differences are about as far off as the measured ones are large. Against films' etch rates it's 27 kJ/mol (30%) off for Si, Ge and their compounds, and 44 (54%) too low for metals' oxides. It orders only 24 of 35 clear pairs of films rightly, and wrongly makes nitride faster than silica in dilute HF, and Ge slower than Si in H₂O₂.", "In our oxidations by peroxides, ωB97M-V is on average 14 kJ/mol (about 12% of the barrier) above CCSD(T) at 100 highest saddles whose O–O is over 1.7 Å, by up to 49, but on average level with it at 292 shorter ones. So a barrier with a long O–O is probably too high, and its choice between two mechanisms with unlike O–O lengths is unreliable.", "The products' complex is the lowest oxidised form that was found, which may lie further steps beyond the last saddle."], "members": [{"member": "Si(SiH₃)(OH)₂–SiH₃", "note": "Oxidation in several steps.", "ωB97M-V": 33.4, "PBE0-D3(BJ)": 43.5, "r²SCAN-D4": 36.4, "LC-ωPBE-D3(BJ)": 61.9, "ωB97M-V in C-PCM": 37.6}, {"member": "Si(GeH₃)(OH)₂–GeH₃", "note": "Oxidation in several steps.", "ωB97M-V": 38.6, "PBE0-D3(BJ)": 47.5, "r²SCAN-D4": 41.8, "LC-ωPBE-D3(BJ)": 62.8, "ωB97M-V in C-PCM": 30.1}, {"member": "Ge(SiH₃)(OH)₂–SiH₃", "note": "Oxidation in several steps.", "ωB97M-V": 32.3, "PBE0-D3(BJ)": 27.4, "r²SCAN-D4": 23.5, "LC-ωPBE-D3(BJ)": 54.0, "ωB97M-V in C-PCM": 10.9}], "agreement": {"margin": 4.0, "all methods": {"on_each_member's_sign": {"agree": 3, "disagree": 0}, "on_each_pair's_order": {"agree": 1, "disagree": 1, "too_close_to_tell": 1}}, "PBE0-D3(BJ) against ωB97M-V": {"on_each_member's_sign": {"agree": 3, "disagree": 0}, "on_each_pair's_order": {"agree": 1, "disagree": 0, "too_close_to_tell": 2}, "mean_difference": 4.7, "mean_absolute_difference_as_percent_of_the_mean_size": 22.9, "mean_absolute_difference_in_changes_between_members_as_percent_of_their_mean_size": 238.1}, "r²SCAN-D4 against ωB97M-V": {"on_each_member's_sign": {"agree": 3, "disagree": 0}, "on_each_pair's_order": {"agree": 2, "disagree": 0, "too_close_to_tell": 1}, "mean_difference": -0.867, "mean_absolute_difference_as_percent_of_the_mean_size": 14.4, "mean_absolute_difference_in_changes_between_members_as_percent_of_their_mean_size": 190.5}, "LC-ωPBE-D3(BJ) against ωB97M-V": {"on_each_member's_sign": {"agree": 3, "disagree": 0}, "on_each_pair's_order": {"agree": 1, "disagree": 0, "too_close_to_tell": 2}, "mean_difference": 24.8, "mean_absolute_difference_as_percent_of_the_mean_size": 71.3, "mean_absolute_difference_in_changes_between_members_as_percent_of_their_mean_size": 107.9}, "ωB97M-V in C-PCM against ωB97M-V": {"on_each_member's_sign": {"agree": 3, "disagree": 0}, "on_each_pair's_order": {"agree": 1, "disagree": 1, "too_close_to_tell": 1}, "mean_difference": -8.57, "mean_absolute_difference_as_percent_of_the_mean_size": 32.7, "mean_absolute_difference_in_changes_between_members_as_percent_of_their_mean_size": 406.3}}}, {"quantity": "the path's highest free energy above the separate reactants at 25 °C, in kJ/mol", "methods_and_checks": ["Each cluster is a free molecule, whose name gives the bond that breaks after a dash, or as atoms 1 and 2 of its SMILES, and one step's rate isn't a film's etch rate. The functionals' values are def2-TZVPD single points by PySCF 2.15.1, in SMD water unless another continuum is named, on B3LYP-D4's structures, which a learned potential proposed, and with B3LYP-D4's vibrations. Any CCSD(T) is Psi4 1.11's DLPNO, with MP2's correction to the basis limit and ωB97M-V's solvation. The separate reactants are the cluster alone, and the etchant with its waters, each at 1 mol/L but for water, which is pure. Every method's barrier is along the path whose top is the lowest found by ωB97M-V, though it may start from a minimum beside that path, and every method's highest free energy is on that same path, which needn't be the lowest by the other methods. These calculations missed their check against measurements. ωB97M-V's barriers are 13 kJ/mol (17%) off on average for molecules in water, and order 49 of 53 clearly different pairs rightly, but its differences are about as far off as the measured ones are large. Against films' etch rates it's 27 kJ/mol (30%) off for Si, Ge and their compounds, and 44 (54%) too low for metals' oxides. It orders only 24 of 35 clear pairs of films rightly, and wrongly makes nitride faster than silica in dilute HF, and Ge slower than Si in H₂O₂.", "In our oxidations by peroxides, ωB97M-V is on average 14 kJ/mol (about 12% of the barrier) above CCSD(T) at 100 highest saddles whose O–O is over 1.7 Å, by up to 49, but on average level with it at 292 shorter ones. So a barrier with a long O–O is probably too high, and its choice between two mechanisms with unlike O–O lengths is unreliable.", "The products' complex is the lowest oxidised form that was found, which may lie further steps beyond the last saddle."], "members": [{"member": "Si(SiH₃)(OH)₂–SiH₃", "ωB97M-V": 29.1, "PBE0-D3(BJ)": 29.0, "r²SCAN-D4": 22.8, "LC-ωPBE-D3(BJ)": 60.3, "ωB97M-V in C-PCM": 19.8}, {"member": "Si(GeH₃)(OH)₂–GeH₃", "ωB97M-V": 33.8, "PBE0-D3(BJ)": 33.9, "r²SCAN-D4": 27.4, "LC-ωPBE-D3(BJ)": 60.2, "ωB97M-V in C-PCM": 15.3}, {"member": "Ge(SiH₃)(OH)₂–SiH₃", "ωB97M-V": 32.3, "PBE0-D3(BJ)": 27.4, "r²SCAN-D4": 23.5, "LC-ωPBE-D3(BJ)": 54.0, "ωB97M-V in C-PCM": 10.9}], "agreement": {"margin": 4.0, "all methods": {"on_each_member's_sign": {"agree": 3, "disagree": 0}, "on_each_pair's_order": {"agree": 0, "disagree": 1, "too_close_to_tell": 2}}, "PBE0-D3(BJ) against ωB97M-V": {"on_each_member's_sign": {"agree": 3, "disagree": 0}, "on_each_pair's_order": {"agree": 1, "disagree": 0, "too_close_to_tell": 2}, "mean_difference": -1.63, "mean_absolute_difference_as_percent_of_the_mean_size": 5.4, "mean_absolute_difference_in_changes_between_members_as_percent_of_their_mean_size": null}, "r²SCAN-D4 against ωB97M-V": {"on_each_member's_sign": {"agree": 3, "disagree": 0}, "on_each_pair's_order": {"agree": 1, "disagree": 0, "too_close_to_tell": 2}, "mean_difference": -7.17, "mean_absolute_difference_as_percent_of_the_mean_size": 22.6, "mean_absolute_difference_in_changes_between_members_as_percent_of_their_mean_size": null}, "LC-ωPBE-D3(BJ) against ωB97M-V": {"on_each_member's_sign": {"agree": 3, "disagree": 0}, "on_each_pair's_order": {"agree": 0, "disagree": 0, "too_close_to_tell": 3}, "mean_difference": 26.4, "mean_absolute_difference_as_percent_of_the_mean_size": 83.3, "mean_absolute_difference_in_changes_between_members_as_percent_of_their_mean_size": null}, "ωB97M-V in C-PCM against ωB97M-V": {"on_each_member's_sign": {"agree": 3, "disagree": 0}, "on_each_pair's_order": {"agree": 0, "disagree": 1, "too_close_to_tell": 2}, "mean_difference": -16.4, "mean_absolute_difference_as_percent_of_the_mean_size": 51.7, "mean_absolute_difference_in_changes_between_members_as_percent_of_their_mean_size": null}}}]}